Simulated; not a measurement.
{"formula": "Nb12RhAu3", "space_group": "Pmmm", "property": "plasma frequency and Fermi velocity", "method": {"name": "r²SCAN", "program": "The DFT code and BoltzTraP2 26.3.1", "known_error": "In our tests on 28 metals, its plasma frequencies missed the measured ones by 13% in the median and were mostly too high, most of all in the magnets Fe and FeSn, at 1.7 and 2.6 times the measured."}, "notes": ["BoltzTraP2 interpolated the bands from 6084 irreducible k-points. The sums over the Fermi surface are at 300 K, without spin–orbit coupling. The plasma frequency is Drude's, unscreened. All electrons are taken to have one mean free path λ, which isn't calculated. Correlations that make electrons heavier are left out."], "values": {"plasma_frequency_eV": 2.66, "rms_fermi_velocity_1e5_m_per_s": 1.86, "resistivity_times_mean_free_path_1e-16_ohm_m2": 14.8, "lowest_plasma_frequency_eV": 2.57, "highest_plasma_frequency_eV": 2.72, "resistivity_times_mean_free_path_along_best_axis_1e-16_ohm_m2": 14.5, "resistivity_times_mean_free_path_along_worst_axis_1e-16_ohm_m2": 14.9}, "structure": {"cell": {"a": 5.195, "b": 5.201, "c": 10.41}, "sites": [["Nb", "2i", 0.255, 0, 0], ["Nb", "2j", 0.25, 0, 0.5], ["Nb", "2r", 0, 0.5, 0.1209], ["Nb", "2r", 0, 0.5, 0.3735], ["Nb", "4v", 0.5, 0.2535, 0.2467], ["Rh", "1f", 0.5, 0.5, 0], ["Au", "1h", 0.5, 0.5, 0.5], ["Au", "2q", 0, 0, 0.249]], "relaxed_in": "r²SCAN", "starting_structure": "a guess, made by putting other elements into another crystal's structure, and relaxing or resizing it with learned potentials"}, "ground_state": {"method": "r²SCAN", "program": "dft", "energy_above_hull_meV_per_atom": 4, "magnetic_order": "none"}, "notes_on_the_results": {"notes": ["The plasma frequency is 2.72 eV along b, 2.70 along a and 2.57 along c, with a root mean square of 2.66. On their own k-mesh, these sums have 1.38 states per eV and atom at the Fermi level.", "The resistivity times λ is 14.5 × 10⁻¹⁶ Ω m² along b, 14.9 along a and 14.9 along c, with a harmonic mean of 14.8."]}, "run_times": {"this_property": ["r²SCAN single point with band energies, 19 runs (16 atoms, 180 k-points): from 15 s (bands at 64 k-points) to 82 s (bands at 869 k-points) on 16 vCPUs, summing to 14 min.", "BoltzTraP2, band interpolation and Boltzmann transport, 5 runs (16 atoms, 14 bands): from 3 s (64 irreducible k-points) to 28 s (2,197 irreducible k-points) on 4 vCPUs (Intel Xeon), summing to 46 s.", "BoltzTraP2, band interpolation and Boltzmann transport (16 atoms, 14 bands, 6,084 irreducible k-points): 2.4 min on 32 vCPUs (AMD EPYC).", "Together these used 5.1 vCPU-hours."]}}